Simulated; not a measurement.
{"series": "Paramagnetic pairs with C on a site of O in α-Al₂O₃, at the charge -1", "what_changes": "its partner (a small v is a vacancy)", "about": "These values are gathered from the members' own records, and the series may have further members that aren't given here. A pair of members is compared in the methods that have both. The methods disagree on it if two put it in opposite orders, each by more than any stated margin, and it's otherwise too close to tell if one is within that margin. Signs are counted likewise. A percentage is null where the mean size is within the margin. Agreement between methods doesn't show that they're right.", "quantities": [{"quantity": "the principal hyperfine coupling of ²⁷Al, for the shell and along the axis where it's largest in HSE06, in MHz", "methods_and_checks": ["These are calculated by DFT in VASP, in HSE06, a dielectric-dependent PBE0, r²SCAN and PBEsol, all at HSE06's static structure, with no spin–orbit coupling. Even in the hybrids, a small isotropic part can be off by tens of per cent or more for that reason, as each record's tests on radicals show. Each cell has one k-point. For the same spin density a coupling goes as 1/S. Against measured couplings, HSE06's median error in size was 7% for nuclei other than transition-metal guests' own, which passed our check, and 39% for those, which missed it: d³ and d⁵ ions were too small, and the d⁷ and d⁸ ions of Co, Ni and Cu too large."], "members": [{"member": "C_O, S = 1/2", "HSE06": 192.0, "DD-PBE0": 189.0, "r²SCAN": 192.0, "PBEsol": 201.0}, {"member": "Ca_Al, S = 1", "HSE06": 48.9, "DD-PBE0": 49.5, "r²SCAN": 45.2, "PBEsol": 49.0}, {"member": "Ga_Al, S = 1/2", "HSE06": 95.7, "DD-PBE0": 96.3, "r²SCAN": 90.4, "PBEsol": 95.5}, {"member": "La_Al, S = 1/2", "HSE06": -42.3, "DD-PBE0": -43.8, "r²SCAN": -45.9, "PBEsol": -37.4}, {"member": "Mg_Al, S = 1", "HSE06": 51.0, "DD-PBE0": 51.5, "r²SCAN": 47.5, "PBEsol": 51.5}, {"member": "Y_Al, S = 1/2", "HSE06": -45.7, "DD-PBE0": -47.0, "r²SCAN": -48.0, "PBEsol": -41.5}, {"member": "Zn_Al, S = 1", "HSE06": 49.9, "DD-PBE0": 50.1, "r²SCAN": 47.2, "PBEsol": 51.3}, {"member": "v_O, S = 1/2", "HSE06": 370.0, "DD-PBE0": 369.0, "r²SCAN": 382.0, "PBEsol": 366.0}], "agreement": {"margin": 1.0, "all methods": {"on_each_member's_sign": {"agree": 8, "disagree": 0}, "on_each_pair's_order": {"agree": 26, "disagree": 0, "too_close_to_tell": 2}}, "DD-PBE0 against HSE06": {"on_each_member's_sign": {"agree": 8, "disagree": 0}, "on_each_pair's_order": {"agree": 27, "disagree": 0, "too_close_to_tell": 1}, "mean_difference": -0.612, "mean_absolute_difference_as_percent_of_the_mean_size": 1.0, "mean_absolute_difference_in_changes_between_members_as_percent_of_their_mean_size": 1.0}, "r²SCAN against HSE06": {"on_each_member's_sign": {"agree": 8, "disagree": 0}, "on_each_pair's_order": {"agree": 26, "disagree": 0, "too_close_to_tell": 2}, "mean_difference": -1.14, "mean_absolute_difference_as_percent_of_the_mean_size": 3.7, "mean_absolute_difference_in_changes_between_members_as_percent_of_their_mean_size": 3.4}, "PBEsol against HSE06": {"on_each_member's_sign": {"agree": 8, "disagree": 0}, "on_each_pair's_order": {"agree": 26, "disagree": 0, "too_close_to_tell": 2}, "mean_difference": 1.99, "mean_absolute_difference_as_percent_of_the_mean_size": 2.7, "mean_absolute_difference_in_changes_between_members_as_percent_of_their_mean_size": 3.1}}}, {"quantity": "the principal hyperfine coupling of ¹⁷O, for the shell and along the axis where it's largest in HSE06, in MHz", "methods_and_checks": ["These are calculated by DFT in VASP, in HSE06, a dielectric-dependent PBE0, r²SCAN and PBEsol, all at HSE06's static structure, with no spin–orbit coupling. Even in the hybrids, a small isotropic part can be off by tens of per cent or more for that reason, as each record's tests on radicals show. Each cell has one k-point. For the same spin density a coupling goes as 1/S. Against measured couplings, HSE06's median error in size was 7% for nuclei other than transition-metal guests' own, which passed our check, and 39% for those, which missed it: d³ and d⁵ ions were too small, and the d⁷ and d⁸ ions of Co, Ni and Cu too large."], "members": [{"member": "C_O, S = 1/2", "HSE06": -16.3, "DD-PBE0": -16.4, "r²SCAN": -17.6, "PBEsol": -16.4}, {"member": "Ca_Al, S = 1", "HSE06": -23.5, "DD-PBE0": -23.6, "r²SCAN": -25.2, "PBEsol": -23.3}, {"member": "Ga_Al, S = 1/2", "HSE06": -42.5, "DD-PBE0": -42.9, "r²SCAN": -45.4, "PBEsol": -41.5}, {"member": "La_Al, S = 1/2", "HSE06": -34.4, "DD-PBE0": -34.6, "r²SCAN": -37.4, "PBEsol": -34.8}, {"member": "Mg_Al, S = 1", "HSE06": -25.8, "DD-PBE0": -26.0, "r²SCAN": -27.7, "PBEsol": -24.9}, {"member": "Y_Al, S = 1/2", "HSE06": -32.5, "DD-PBE0": -32.7, "r²SCAN": -35.6, "PBEsol": -32.9}, {"member": "Zn_Al, S = 1", "HSE06": -32.7, "DD-PBE0": -32.8, "r²SCAN": -34.9, "PBEsol": -32.1}, {"member": "v_O, S = 1/2", "HSE06": -34.2, "DD-PBE0": -34.3, "r²SCAN": -36.5, "PBEsol": -33.7}], "agreement": {"margin": 1.0, "all methods": {"on_each_member's_sign": {"agree": 8, "disagree": 0}, "on_each_pair's_order": {"agree": 25, "disagree": 0, "too_close_to_tell": 3}}, "DD-PBE0 against HSE06": {"on_each_member's_sign": {"agree": 8, "disagree": 0}, "on_each_pair's_order": {"agree": 26, "disagree": 0, "too_close_to_tell": 2}, "mean_difference": -0.175, "mean_absolute_difference_as_percent_of_the_mean_size": 0.6, "mean_absolute_difference_in_changes_between_members_as_percent_of_their_mean_size": 1.1}, "r²SCAN against HSE06": {"on_each_member's_sign": {"agree": 8, "disagree": 0}, "on_each_pair's_order": {"agree": 25, "disagree": 0, "too_close_to_tell": 3}, "mean_difference": -2.3, "mean_absolute_difference_as_percent_of_the_mean_size": 7.6, "mean_absolute_difference_in_changes_between_members_as_percent_of_their_mean_size": 8.4}, "PBEsol against HSE06": {"on_each_member's_sign": {"agree": 8, "disagree": 0}, "on_each_pair's_order": {"agree": 25, "disagree": 0, "too_close_to_tell": 3}, "mean_difference": 0.288, "mean_absolute_difference_as_percent_of_the_mean_size": 1.7, "mean_absolute_difference_in_changes_between_members_as_percent_of_their_mean_size": 7.1}}}]}